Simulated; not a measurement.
{"material": "P3₁21 Te(10-10) on C2/c Li₃TaO₄(001)", "family": "junctions of semiconductors and insulators", "design": {"substrate": "Li3TaO4", "film": "Te", "fit": 1}, "method": "One abrupt interface between two stoichiometric slabs in vacuum, at 0 K, with the film strained to the substrate. Indices are on the axes of each space group's standard setting. Each crystal was relaxed beforehand in r²SCAN+rVV10 in VASP. The learned potential PET-MAD ranked its faces and endings, and with D3 chose the arrangement, and but for magnetic metals and some other magnets set the film's thinning and inner displacements and each slab's far face, which DFT holds as they are. r²SCAN+rVV10 in our DFT code (PAW, 480 eV, dipole correction) relaxed up to 6 Å on each side of the interface, and the same atoms of each slab alone, for up to three pairs of endings. The values are those of the pair with the highest work of separation less the cost of its two cuts, which is the potential's less what the bare slabs gain in DFT. Band edges are those of the unstrained bulk crystals in HSE06, plus any spin–orbit shift from r²SCAN in VASP, lined up by the atoms' potentials in each slab's middle, and followed to the interface along any field there.", "check_against_measurements": {"summary": "The valence offsets were compared with published measurements on 103 pairs, whatever face was measured, and the conduction offsets on 40, many of them derived from measured gaps. They were 0.91 and 0.93 eV off (root mean square). Half of the valence offsets were within 0.38 eV, but 19 missed by over 1 eV, and the worst by 3.9 eV. Sorted afterwards, those with a face that is said to be made neutral by a partly filled plane, or with a warning of a field, did no better than predicting no change, and those with a gap of over 6 eV were about 1.2 eV off. The work and the dipole are unchecked. About a fifth of the library was added after this comparison: most of its magnets, ordered alloys and semimetals, every crystal of over 24 atoms, and those with Pr, Nd or a noble gas.", "properties": {"valence offset": {"bar": "missed, with a mean error in a change of 0.92 eV, against a bar of 0.35 and 1.76 for predicting no change", "least_change_taken_as_resolved": "0.95 eV"}, "conduction offset": {"bar": "missed, with a mean error in a change of 0.70 eV, against a bar of 0.35 and 1.42 for predicting no change", "least_change_taken_as_resolved": "0.95 eV"}}}, "warnings": ["Only those faces of Li₃TaO₄ that have small cells were tried, so it may have one of lower energy.", "Nothing tests how far the two crystals would react in time, or whether this interface could be grown. Other faces, endings or oxygen contents can give very different values."], "substrate": {"formula": "Li3TaO4", "space_group": "C2/c", "lattice_lengths_A": [8.431, 8.459, 9.246], "face": "(001)", "cells_in_the_ending": 1, "outer_planes_before_relaxing": "Li₃TaO₄, Li₃TaO₄ at 2.2 Å", "on_the_relaxed_bare_face": "each element's outermost atom lies at a depth of 0.0 Å for O, 0.2 Å for Li and 0.5 Å for Ta", "hse06_gap_eV": 6.16, "r2scan_rvv10_gap_without_spin_orbit_coupling_eV": 5.12, "spin_orbit_coupling_included": true, "bare_ionisation_energy_eV": 7.65, "bare_electron_affinity_eV": 1.5}, "film": {"formula": "Te", "space_group": "P3_121", "lattice_lengths_A": [4.467, 4.467, 5.95], "face": "(10-10)", "cells_in_the_ending": 1, "outer_planes_before_relaxing": "Te, Te at 1.0 Å, Te at 2.1 Å", "note": "The lattice lengths are the unstrained crystal's, and the bare levels the strained film's.", "hse06_gap_eV": 0.41, "r2scan_rvv10_gap_without_spin_orbit_coupling_eV": 0.34, "spin_orbit_coupling_included": true, "bare_ionisation_energy_eV": 4.71, "bare_electron_affinity_eV": 4.3}, "fit": "4 cells of Te(10-10) on 3 of Li₃TaO₄(001), with [0001] along [1-10], in 107.0 Å² and 312 atoms; the film is strained by +0.5% and +0.1% in the plane and −0.2% along its normal", "values": {"valence_offset_eV": 2.7, "conduction_offset_eV": -3.04, "work_of_separation_J_per_m2": 0.32, "shortest_distance_across_A": 2.89, "interface_dipole_eV": -0.24, "alignment": "straddling (type I), with the lower conduction edge in Te and the higher valence edge in Te"}, "standard_errors": {"valence_offset_eV": 0.02, "conduction_offset_eV": 0.02, "interface_dipole_eV": 0.02, "shortest_distance_across_A": 0.02}, "definitions": {"valence_offset_eV": "The film's valence edge less the substrate's.", "conduction_offset_eV": "The film's conduction edge less the substrate's.", "work_of_separation_J_per_m2": "The energy to part the interface into two relaxed slabs, with the film still strained.", "shortest_distance_across_A": "The shortest distance between an atom of the substrate and one of the film.", "interface_dipole_eV": "How far joining raises the film's levels against the substrate's, from where a common vacuum level puts them.", "standard_errors": "Rough allowances for tied endings, a field in a slab, charge in r²SCAN's bands or a semimetal's gap on the k-mesh. They aren't statistical, and leave out the method's own error."}, "search": ["the learned potential PET-MAD, with D3's dispersion, relaxed 32 placings of 2 pairs of endings, and has a work of separation of 0.37 J/m² for this one", "Li₃TaO₄ ends, before relaxing and in one cell of its face, in Li₃TaO₄, Li₃TaO₄ at 2.2 Å", "Te ends, before relaxing and in one cell of its face, in Te, Te at 1.0 Å, Te at 2.1 Å", "Te is chiral, and the search may have laid it in either hand"], "other_endings": ["in the same DFT with Li₃TaO₄ ending in Li₃TaO₄, Li₃TaO₄ at 2.1 Å, which ranks 0.00 J/m² behind: valence offset +2.74 eV, conduction offset −3.00 eV, dipole −0.20 eV and work of separation 0.32 J/m², with a bare ionisation energy of 7.66 eV for Li₃TaO₄ and Te–O nearest across (its joined cell's furthest atom, of O, moved 0.24 Å)", "another pair of endings ties with the first, in this ranking or in the potential's alone, so its values could have come first"], "bonding": "shortest distance across 2.89 Å (Te–O, the film's atom first); contacts within 1.17 times their covalent radii and 0.7 Å of both atoms' shortest: Te–Li 0.9 per nm² at 3.04 Å, Te–Ta 2.8 per nm² at 3.12–3.35 Å", "structure": {"cell_A": [[5.971, 0.0, 0.0], [-0.059, 17.914, 0.0], [0.0, 0.0, 57.6]], "symbols": "Li O O Li Ta O Li O O Li O Ta Li O O Li Li O O Li Ta O Li O O Li O Ta Li O O Li Li O O Li Ta O Li O O Li O Ta Li O O Li Li O O Li Ta O Li O O Li O Ta Li O O Li Li O O Li Ta O Li O O Li O Ta Li O O Li Li O O Li Ta O Li O O Li O Ta Li O O Li Li O O Li Ta O Li O O Li O Ta Li O O Li Li O O Li Ta O Li O O Li O Ta Li O O Li Li O O Li Ta O Li O O Li O Ta Li O O Li Li O O Li Ta O Li O O Li O Ta Li O O Li Li O O Li Ta O Li O O Li O Ta Li O O Li Li O O Li Ta O Li O O Li O Ta Li O O Li Li O O Li Ta O Li O O Li O Ta Li O O Li Li O O Li Ta O Li O O Li O Ta Li O O Li Li O O Li Ta O Li O O Li O Ta Li O O Li Te Te Te Te Te Te Te Te Te Te Te Te Te Te Te Te Te Te Te Te Te Te Te Te Te Te Te Te Te Te Te Te Te Te Te Te Te Te Te Te Te Te Te Te Te Te Te Te Te Te Te Te Te Te Te Te Te Te Te Te Te Te Te Te Te Te Te Te Te Te Te Te", "substrate_atoms": 240, "positions_from_the_learned_potential_A": [[0.89, 2.08, 7.45], [2.51, 0.97, 7.29], [5.02, 3.64, 7.25], [0.33, 5.12, 7.53], [3.94, 2.14, 7.72], [5.27, 0.81, 7.66], [3.65, 5.22, 7.5], [2.32, 3.66, 7.74], [3.72, 2.32, 9.6], [2.14, 0.74, 9.57], [0.76, 5.15, 9.59], [2.02, 3.76, 9.63], [5.52, 0.72, 9.67], [0.84, 2.29, 9.73], [3.63, 5.14, 9.76], [5.2, 3.75, 9.82], [3.7, 2.26, 11.67], [2.34, 3.82, 11.63], [5.17, 0.67, 11.67], [0.76, 2.0, 11.72], [3.71, 5.43, 11.73], [2.32, 0.7, 11.79], [0.73, 5.32, 11.84], [5.14, 3.83, 11.83], [3.8, 5.13, 13.69], [2.24, 3.65, 13.7], [0.67, 2.3, 13.73], [5.22, 3.53, 13.78], [2.23, 1.01, 13.79], [3.79, 2.3, 13.84], [0.64, 5.15, 13.88], [5.23, 0.73, 13.88], [3.73, 5.22, 15.74], [5.3, 3.83, 15.75], [2.18, 0.68, 15.79], [3.47, 2.25, 15.84], [0.94, 5.23, 15.85], [2.18, 3.81, 15.89], [0.83, 2.24, 15.93], [5.33, 0.67, 15.94], [0.63, 5.31, 17.81], [5.13, 3.74, 17.82], [3.78, 2.17, 17.85], [5.02, 0.75, 17.9], [2.48, 3.73, 17.9], [3.77, 5.29, 17.95], [0.66, 2.15, 17.99], [2.22, 0.76, 18.0], [0.72, 5.24, 19.86], [5.32, 0.83, 19.86], [2.16, 3.68, 19.9], [3.73, 4.97, 19.95], [0.74, 2.44, 19.96], [5.29, 3.68, 20.01], [3.72, 2.33, 20.04], [2.16, 0.85, 20.05], [0.81, 2.14, 21.91], [5.24, 0.66, 21.92], [3.64, 5.29, 21.94], [2.25, 0.55, 22.01], [5.19, 3.98, 22.02], [0.79, 5.3, 22.06], [3.62, 2.16, 22.1], [2.24, 3.72, 22.09], [0.77, 2.23, 24.05], [2.33, 0.84, 23.97], [5.14, 3.68, 24.0], [0.45, 5.24, 24.05], [3.94, 2.22, 24.09], [5.19, 0.82, 24.12], [3.81, 5.22, 24.19], [2.27, 3.65, 24.15], [3.64, 2.31, 26.0], [2.23, 0.78, 26.07], [0.75, 5.17, 26.07], [2.08, 3.85, 26.06], [5.54, 0.81, 26.21], [0.88, 2.34, 26.26], [3.55, 5.08, 26.22], [5.16, 3.88, 26.16], [0.87, 8.05, 7.45], [2.49, 6.94, 7.29], [5.0, 9.61, 7.25], [0.31, 11.09, 7.53], [3.92, 8.11, 7.72], [5.25, 6.78, 7.66], [3.63, 11.19, 7.5], [2.3, 9.63, 7.74], [3.7, 8.29, 9.6], [2.13, 6.71, 9.57], [0.74, 11.12, 9.59], [2.0, 9.74, 9.63], [5.5, 6.69, 9.67], [0.82, 8.26, 9.73], [3.61, 11.11, 9.76], [5.18, 9.72, 9.82], [3.68, 8.23, 11.67], [2.32, 9.79, 11.63], [5.15, 6.65, 11.67], [0.74, 7.97, 11.72], [3.69, 11.4, 11.73], [2.3, 6.67, 11.79], [0.71, 11.29, 11.84], [5.12, 9.8, 11.83], [3.78, 11.1, 13.69], [2.22, 9.62, 13.7], [0.65, 8.27, 13.73], [5.2, 9.5, 13.78], [2.21, 6.98, 13.79], [3.77, 8.27, 13.84], [0.62, 11.12, 13.88], [5.21, 6.71, 13.88], [3.71, 11.19, 15.74], [5.28, 9.8, 15.75], [2.16, 6.66, 15.79], [3.45, 8.22, 15.84], [0.92, 11.2, 15.85], [2.16, 9.78, 15.89], [0.81, 8.21, 15.93], [5.31, 6.64, 15.94], [0.61, 11.28, 17.81], [5.11, 9.71, 17.82], [3.76, 8.14, 17.85], [5.0, 6.72, 17.9], [2.46, 9.7, 17.9], [3.75, 11.26, 17.95], [0.64, 8.12, 17.99], [2.2, 6.73, 18.0], [0.7, 11.21, 19.86], [5.3, 6.8, 19.86], [2.14, 9.65, 19.9], [3.71, 10.94, 19.95], [0.72, 8.42, 19.96], [5.27, 9.65, 20.01], [3.7, 8.3, 20.04], [2.14, 6.82, 20.05], [0.79, 8.11, 21.91], [5.21, 6.62, 21.92], [3.62, 11.25, 21.94], [2.22, 6.52, 22.01], [5.17, 9.95, 22.02], [0.78, 11.27, 22.07], [3.59, 8.14, 22.1], [2.21, 9.69, 22.09], [0.74, 8.18, 24.06], [2.3, 6.82, 23.97], [5.1, 9.66, 24.01], [0.44, 11.2, 24.08], [3.93, 8.19, 24.09], [5.16, 6.79, 24.11], [3.79, 11.19, 24.25], [2.24, 9.64, 24.17], [3.61, 8.25, 25.99], [2.2, 6.7, 26.03], [0.72, 11.12, 26.13], [2.03, 9.77, 26.07], [5.47, 6.72, 26.17], [0.81, 8.27, 26.22], [3.5, 11.0, 26.31], [5.11, 9.82, 26.23], [0.85, 14.02, 7.45], [2.47, 12.91, 7.29], [4.98, 15.58, 7.25], [0.29, 17.06, 7.53], [3.9, 14.08, 7.72], [5.23, 12.75, 7.66], [3.61, 17.16, 7.5], [2.28, 15.6, 7.74], [3.68, 14.26, 9.6], [2.11, 12.69, 9.57], [0.72, 17.09, 9.59], [1.98, 15.71, 9.63], [5.48, 12.66, 9.67], [0.8, 14.23, 9.73], [3.59, 17.08, 9.76], [5.16, 15.7, 9.82], [3.66, 14.2, 11.67], [2.3, 15.76, 11.63], [5.13, 12.62, 11.67], [0.72, 13.94, 11.72], [3.67, 17.37, 11.73], [2.28, 12.64, 11.79], [0.69, 17.26, 11.84], [5.1, 15.78, 11.83], [3.76, 17.07, 13.69], [2.2, 15.59, 13.7], [0.63, 14.24, 13.73], [5.18, 15.47, 13.78], [2.19, 12.95, 13.79], [3.75, 14.24, 13.84], [0.6, 17.09, 13.88], [5.19, 12.68, 13.88], [3.69, 17.16, 15.74], [5.26, 15.77, 15.75], [2.14, 12.63, 15.79], [3.43, 14.19, 15.84], [0.9, 17.17, 15.85], [2.14, 15.75, 15.89], [0.79, 14.18, 15.93], [5.29, 12.61, 15.94], [0.59, 17.25, 17.81], [5.09, 15.68, 17.82], [3.74, 14.11, 17.85], [4.98, 12.69, 17.9], [2.44, 15.67, 17.9], [3.73, 17.23, 17.95], [0.62, 14.09, 17.99], [2.18, 12.7, 18.0], [0.68, 17.18, 19.86], [5.28, 12.77, 19.86], [2.12, 15.62, 19.9], [3.69, 16.91, 19.95], [0.7, 14.39, 19.96], [5.25, 15.62, 20.01], [3.68, 14.27, 20.04], [2.12, 12.79, 20.05], [0.78, 14.08, 21.91], [5.2, 12.59, 21.91], [3.6, 17.23, 21.95], [2.21, 12.49, 22.02], [5.16, 15.93, 22.02], [0.76, 17.24, 22.07], [3.59, 14.09, 22.11], [2.2, 15.67, 22.08], [0.73, 14.16, 24.02], [2.29, 12.78, 23.98], [5.1, 15.61, 24.0], [0.4, 17.21, 24.05], [3.92, 14.15, 24.09], [5.16, 12.76, 24.16], [3.8, 17.19, 24.18], [2.23, 15.6, 24.12], [3.59, 14.26, 26.0], [2.2, 12.7, 26.08], [0.71, 17.13, 26.03], [2.04, 15.79, 26.0], [5.54, 12.76, 26.22], [0.85, 14.31, 26.3], [3.53, 17.0, 26.25], [5.13, 15.8, 26.18], [0.73, 14.83, 50.35], [4.67, 16.5, 49.45], [2.7, 14.75, 48.33], [0.64, 16.98, 46.46], [4.62, 14.25, 45.45], [2.61, 16.96, 44.42], [0.63, 14.73, 42.61], [4.61, 16.49, 41.59], [2.62, 14.72, 40.56], [0.62, 16.97, 38.75], [4.62, 14.25, 37.73], [2.61, 16.96, 36.71], [0.63, 14.73, 34.9], [4.61, 16.49, 33.88], [2.63, 14.72, 32.87], [0.56, 16.92, 31.07], [4.6, 14.3, 29.93], [2.51, 16.88, 29.07], [0.74, 10.35, 50.35], [4.69, 12.02, 49.45], [2.71, 10.27, 48.33], [0.65, 12.5, 46.46], [4.63, 9.77, 45.45], [2.62, 12.48, 44.42], [0.64, 10.25, 42.61], [4.63, 12.01, 41.59], [2.63, 10.24, 40.56], [0.63, 12.49, 38.75], [4.63, 9.77, 37.73], [2.62, 12.48, 36.71], [0.64, 10.25, 34.9], [4.63, 12.01, 33.88], [2.63, 10.25, 32.87], [0.61, 12.57, 31.06], [4.59, 10.01, 29.91], [2.6, 12.54, 29.09], [0.76, 5.88, 50.35], [4.7, 7.54, 49.45], [2.73, 5.8, 48.33], [0.67, 8.02, 46.46], [4.65, 5.29, 45.45], [2.64, 8.01, 44.42], [0.66, 5.77, 42.61], [4.64, 7.53, 41.59], [2.65, 5.77, 40.56], [0.65, 8.01, 38.75], [4.65, 5.29, 37.73], [2.64, 8.01, 36.71], [0.66, 5.77, 34.9], [4.64, 7.53, 33.88], [2.64, 5.79, 32.86], [0.55, 8.14, 30.86], [4.53, 5.27, 29.78], [2.53, 8.39, 28.89], [0.77, 1.4, 50.35], [4.72, 3.07, 49.45], [2.74, 1.32, 48.33], [0.68, 3.54, 46.46], [4.66, 0.81, 45.45], [2.65, 3.53, 44.42], [0.67, 1.29, 42.61], [4.66, 3.05, 41.59], [2.66, 1.29, 40.56], [0.66, 3.53, 38.75], [4.66, 0.81, 37.73], [2.65, 3.53, 36.71], [0.67, 1.29, 34.9], [4.66, 3.05, 33.88], [2.64, 1.32, 32.84], [0.47, 3.56, 30.95], [4.65, 0.69, 29.85], [2.57, 3.41, 29.06]], "relaxed_positions_A": [[0.89, 2.08, 7.45], [2.51, 0.97, 7.29], [5.02, 3.64, 7.25], [0.33, 5.12, 7.53], [3.94, 2.14, 7.72], [5.27, 0.81, 7.66], [3.65, 5.22, 7.5], [2.32, 3.66, 7.74], [3.72, 2.32, 9.6], [2.14, 0.74, 9.57], [0.76, 5.15, 9.59], [2.02, 3.76, 9.63], [5.52, 0.72, 9.67], [0.84, 2.29, 9.73], [3.63, 5.14, 9.76], [5.2, 3.75, 9.82], [3.7, 2.26, 11.67], [2.34, 3.82, 11.63], [5.17, 0.67, 11.67], [0.76, 2.0, 11.72], [3.71, 5.43, 11.73], [2.32, 0.7, 11.79], [0.73, 5.32, 11.84], [5.14, 3.83, 11.83], [3.8, 5.13, 13.69], [2.24, 3.65, 13.7], [0.67, 2.3, 13.73], [5.22, 3.53, 13.78], [2.23, 1.01, 13.79], [3.79, 2.3, 13.84], [0.64, 5.15, 13.88], [5.23, 0.73, 13.88], [3.73, 5.22, 15.74], [5.3, 3.83, 15.75], [2.18, 0.68, 15.79], [3.47, 2.25, 15.84], [0.94, 5.23, 15.85], [2.18, 3.81, 15.89], [0.83, 2.24, 15.93], [5.33, 0.67, 15.94], [0.63, 5.31, 17.81], [5.13, 3.74, 17.82], [3.78, 2.17, 17.85], [5.02, 0.75, 17.9], [2.48, 3.73, 17.9], [3.77, 5.29, 17.95], [0.66, 2.15, 17.99], [2.22, 0.76, 18.0], [0.72, 5.24, 19.86], [5.32, 0.83, 19.86], [2.16, 3.68, 19.9], [3.73, 4.97, 19.95], [0.74, 2.44, 19.96], [5.29, 3.68, 20.01], [3.72, 2.33, 20.04], [2.16, 0.85, 20.05], [0.82, 2.14, 21.92], [5.23, 0.67, 21.91], [3.64, 5.29, 21.96], [2.24, 0.55, 22.01], [5.19, 3.97, 22.02], [0.79, 5.29, 22.07], [3.63, 2.16, 22.12], [2.23, 3.71, 22.09], [0.77, 2.23, 24.02], [2.33, 0.83, 23.98], [5.13, 3.67, 24.02], [0.45, 5.23, 24.06], [3.94, 2.21, 24.11], [5.19, 0.82, 24.15], [3.8, 5.22, 24.18], [2.27, 3.65, 24.15], [3.63, 2.31, 26.02], [2.23, 0.77, 26.12], [0.75, 5.17, 26.09], [2.07, 3.84, 26.05], [5.55, 0.81, 26.22], [0.88, 2.35, 26.32], [3.54, 5.07, 26.26], [5.15, 3.86, 26.19], [0.87, 8.05, 7.45], [2.49, 6.94, 7.29], [5.0, 9.61, 7.25], [0.31, 11.09, 7.53], [3.92, 8.11, 7.72], [5.25, 6.78, 7.66], [3.63, 11.19, 7.5], [2.3, 9.63, 7.74], [3.7, 8.29, 9.6], [2.13, 6.71, 9.57], [0.74, 11.12, 9.59], [2.0, 9.74, 9.63], [5.5, 6.69, 9.67], [0.82, 8.26, 9.73], [3.61, 11.11, 9.76], [5.18, 9.72, 9.82], [3.68, 8.23, 11.67], [2.32, 9.79, 11.63], [5.15, 6.65, 11.67], [0.74, 7.97, 11.72], [3.69, 11.4, 11.73], [2.3, 6.67, 11.79], [0.71, 11.29, 11.84], [5.12, 9.8, 11.83], [3.78, 11.1, 13.69], [2.22, 9.62, 13.7], [0.65, 8.27, 13.73], [5.2, 9.5, 13.78], [2.21, 6.98, 13.79], [3.77, 8.27, 13.84], [0.62, 11.12, 13.88], [5.21, 6.71, 13.88], [3.71, 11.19, 15.74], [5.28, 9.8, 15.75], [2.16, 6.66, 15.79], [3.45, 8.22, 15.84], [0.92, 11.2, 15.85], [2.16, 9.78, 15.89], [0.81, 8.21, 15.93], [5.31, 6.64, 15.94], [0.61, 11.28, 17.81], [5.11, 9.71, 17.82], [3.76, 8.14, 17.85], [5.0, 6.72, 17.9], [2.46, 9.7, 17.9], [3.75, 11.26, 17.95], [0.64, 8.12, 17.99], [2.2, 6.73, 18.0], [0.7, 11.21, 19.86], [5.3, 6.8, 19.86], [2.14, 9.65, 19.9], [3.71, 10.94, 19.95], [0.72, 8.42, 19.96], [5.27, 9.65, 20.01], [3.7, 8.3, 20.04], [2.14, 6.82, 20.05], [0.79, 8.11, 21.92], [5.21, 6.63, 21.91], [3.62, 11.25, 21.96], [2.22, 6.52, 22.01], [5.17, 9.94, 22.02], [0.77, 11.26, 22.07], [3.6, 8.14, 22.12], [2.21, 9.68, 22.09], [0.74, 8.18, 24.04], [2.3, 6.82, 23.98], [5.1, 9.65, 24.03], [0.43, 11.19, 24.08], [3.92, 8.18, 24.1], [5.16, 6.79, 24.13], [3.77, 11.19, 24.21], [2.24, 9.65, 24.17], [3.59, 8.26, 26.01], [2.2, 6.7, 26.05], [0.71, 11.12, 26.14], [2.02, 9.78, 26.06], [5.46, 6.72, 26.19], [0.81, 8.29, 26.28], [3.48, 10.99, 26.36], [5.1, 9.82, 26.25], [0.85, 14.02, 7.45], [2.47, 12.91, 7.29], [4.98, 15.58, 7.25], [0.29, 17.06, 7.53], [3.9, 14.08, 7.72], [5.23, 12.75, 7.66], [3.61, 17.16, 7.5], [2.28, 15.6, 7.74], [3.68, 14.26, 9.6], [2.11, 12.69, 9.57], [0.72, 17.09, 9.59], [1.98, 15.71, 9.63], [5.48, 12.66, 9.67], [0.8, 14.23, 9.73], [3.59, 17.08, 9.76], [5.16, 15.7, 9.82], [3.66, 14.2, 11.67], [2.3, 15.76, 11.63], [5.13, 12.62, 11.67], [0.72, 13.94, 11.72], [3.67, 17.37, 11.73], [2.28, 12.64, 11.79], [0.69, 17.26, 11.84], [5.1, 15.78, 11.83], [3.76, 17.07, 13.69], [2.2, 15.59, 13.7], [0.63, 14.24, 13.73], [5.18, 15.47, 13.78], [2.19, 12.95, 13.79], [3.75, 14.24, 13.84], [0.6, 17.09, 13.88], [5.19, 12.68, 13.88], [3.69, 17.16, 15.74], [5.26, 15.77, 15.75], [2.14, 12.63, 15.79], [3.43, 14.19, 15.84], [0.9, 17.17, 15.85], [2.14, 15.75, 15.89], [0.79, 14.18, 15.93], [5.29, 12.61, 15.94], [0.59, 17.25, 17.81], [5.09, 15.68, 17.82], [3.74, 14.11, 17.85], [4.98, 12.69, 17.9], [2.44, 15.67, 17.9], [3.73, 17.23, 17.95], [0.62, 14.09, 17.99], [2.18, 12.7, 18.0], [0.68, 17.18, 19.86], [5.28, 12.77, 19.86], [2.12, 15.62, 19.9], [3.69, 16.91, 19.95], [0.7, 14.39, 19.96], [5.25, 15.62, 20.01], [3.68, 14.27, 20.04], [2.12, 12.79, 20.05], [0.78, 14.08, 21.92], [5.19, 12.59, 21.9], [3.6, 17.23, 21.96], [2.2, 12.48, 22.01], [5.16, 15.93, 22.02], [0.75, 17.24, 22.07], [3.59, 14.09, 22.12], [2.2, 15.66, 22.07], [0.73, 14.16, 23.97], [2.29, 12.78, 23.98], [5.09, 15.61, 24.01], [0.41, 17.21, 24.06], [3.92, 14.14, 24.09], [5.17, 12.75, 24.16], [3.79, 17.18, 24.16], [2.22, 15.6, 24.12], [3.58, 14.25, 26.0], [2.19, 12.7, 26.08], [0.72, 17.11, 26.07], [2.03, 15.77, 25.99], [5.53, 12.75, 26.22], [0.84, 14.31, 26.33], [3.51, 16.96, 26.32], [5.12, 15.78, 26.22], [0.69, 14.87, 50.33], [4.64, 16.53, 49.43], [2.66, 14.79, 48.32], [0.6, 17.01, 46.44], [4.58, 14.28, 45.44], [2.57, 17.0, 44.41], [0.59, 14.76, 42.6], [4.57, 16.52, 41.58], [2.58, 14.76, 40.55], [0.58, 17.0, 38.74], [4.58, 14.28, 37.72], [2.57, 17.0, 36.69], [0.59, 14.76, 34.88], [4.57, 16.52, 33.86], [2.6, 14.75, 32.85], [0.62, 16.95, 31.1], [4.62, 14.31, 29.96], [2.53, 17.06, 29.05], [0.7, 10.39, 50.33], [4.65, 12.06, 49.43], [2.68, 10.31, 48.32], [0.62, 12.53, 46.44], [4.6, 9.8, 45.44], [2.59, 12.52, 44.41], [0.6, 10.28, 42.6], [4.59, 12.04, 41.58], [2.6, 10.28, 40.55], [0.6, 12.52, 38.74], [4.6, 9.8, 37.72], [2.59, 12.52, 36.69], [0.6, 10.28, 34.88], [4.59, 12.04, 33.86], [2.6, 10.27, 32.85], [0.64, 12.56, 31.04], [4.64, 9.94, 29.98], [2.65, 12.51, 29.08], [0.72, 5.91, 50.33], [4.67, 7.58, 49.43], [2.69, 5.83, 48.32], [0.63, 8.05, 46.44], [4.61, 5.32, 45.44], [2.6, 8.04, 44.41], [0.62, 5.81, 42.6], [4.6, 7.56, 41.58], [2.61, 5.8, 40.55], [0.61, 8.04, 38.74], [4.61, 5.32, 37.72], [2.6, 8.04, 36.69], [0.62, 5.81, 34.88], [4.6, 7.56, 33.86], [2.61, 5.81, 32.85], [0.62, 8.1, 30.93], [4.59, 5.3, 29.88], [2.58, 8.33, 28.93], [0.73, 1.43, 50.33], [4.68, 3.1, 49.43], [2.71, 1.35, 48.32], [0.65, 3.58, 46.44], [4.63, 0.84, 45.44], [2.62, 3.56, 44.41], [0.63, 1.33, 42.6], [4.62, 3.08, 41.58], [2.62, 1.32, 40.55], [0.63, 3.57, 38.74], [4.63, 0.84, 37.72], [2.62, 3.56, 36.69], [0.63, 1.33, 34.88], [4.62, 3.08, 33.86], [2.61, 1.32, 32.84], [0.55, 3.58, 31.02], [4.69, 0.77, 29.97], [2.62, 3.46, 29.1]], "largest_force_eV_per_A": 0.042}, "run_times": ["structure search with the learned potential PET-MAD and D3 (312 atoms): 730 s on 16 vCPUs (AMD EPYC).", "r²SCAN+rVV10 potentials and edges of a bulk crystal in our DFT code, 2 runs (3 to 32 atoms): 4 to 25 s each on 16 vCPUs (AMD EPYC).", "HSE06 band edges of a bulk crystal in our DFT code (32 atoms): 13 s on 60 vCPUs (AMD EPYC).", "HSE06 band edges of a bulk crystal in our DFT code (3 atoms): 7 s on 16 vCPUs (AMD EPYC).", "r²SCAN+rVV10 relaxation of a slab in our DFT code, 2 runs (312 atoms): 1,547 to 2,870 s each on 60 vCPUs (Intel Xeon).", "r²SCAN+rVV10 single point of a slab in our DFT code, 2 runs (312 atoms): 655 to 855 s each on 60 vCPUs (Intel Xeon).", "r²SCAN+rVV10 relaxation of a slab in our DFT code, 3 runs (72 to 240 atoms): 121 to 596 s each on 16 vCPUs (AMD EPYC, Intel Xeon).", "r²SCAN+rVV10 single point of a slab in our DFT code, 3 runs (72 to 240 atoms): 69 to 141 s each on 16 vCPUs (AMD EPYC)."]}